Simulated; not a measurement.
{"formula": "Hf3AuGa3", "space_group": "C2/m", "property": "Bader charges", "method": {"name": "r²SCAN, with Bader's analysis of the density", "program": "our DFT code", "known_error": "In our tests on over 100 crystals, our DFT code's and VASP's mean charges of an element differed by 0.01 e in the median, and by about 0.3 e at most, in perchlorates, where our DFT code's match a calculation with all the electrons."}, "notes": ["Sites are numbered by element in the order of the structure's list, and are given only where an element's atoms differ by 0.05 e or more.", "A Bader charge is not an oxidation state: in a salt it's usually smaller, and in an alloy it also counts how the atoms share the space.", "Our own script averages the atoms' charges, and gives any maximum of the density on a bond between two like atoms of a non-metal or metalloid to those atoms.", "Electrons between the atoms, as in an electride, count as an atom's unless the density has a maximum there.", "The values leave out spin–orbit coupling."], "values": {"mean_charges_e": {"Hf": 1.45, "Au": -1.52, "Ga": -0.94}, "charges_of_unlike_sites_e": {"Hf1": 1.54, "Hf2": 1.36, "Hf3": 1.44, "Ga1": -0.25, "Ga2": -1.39, "Ga3": -1.18}, "mean_basin_volumes_Å3": {"Hf": 15.9, "Au": 23.1, "Ga": 19.1}}, "structure": {"cell": {"a": 10.213, "b": 4.016, "c": 13.191, "beta": 108.77}, "sites": [["Hf", "4i", 0.0119, 0, 0.3674], ["Hf", "4i", 0.1108, 0, 0.9237], ["Hf", "4i", 0.2356, 0, 0.2201], ["Au", "4i", 0.2708, 0, 0.6147], ["Ga", "4i", 0.3758, 0, 0.4559], ["Ga", "4i", 0.3859, 0, 0.9274], ["Ga", "4i", 0.4905, 0, 0.7788]], "relaxed_in": "r²SCAN", "starting_structure": "a guess, made by putting other elements into a known structure and scaling its cell"}, "ground_state": {"method": "r²SCAN", "program": "our DFT code", "energy_above_hull_meV_per_atom": 36, "magnetic_order": "none"}, "run_times": {"this_property": ["Our DFT code, r²SCAN single point with Bader charges (14 atoms, 400 k-points): 54 s on 16 vCPUs (Intel Xeon)."]}}